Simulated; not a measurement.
{"formula": "V15Rh", "space_group": "Pm-3m", "property": "plasma frequency and Fermi velocity", "method": {"name": "r²SCAN", "program": "The DFT code and BoltzTraP2 26.3.1", "known_error": "In our tests on 28 metals, its plasma frequencies missed the measured ones by 13% in the median and were mostly too high, most of all in the magnets Fe and FeSn, at 1.7 and 2.6 times the measured."}, "notes": ["BoltzTraP2 interpolated the bands from 110 irreducible k-points. The sums over the Fermi surface are at 300 K, without spin–orbit coupling. The plasma frequency is Drude's, unscreened. All electrons are taken to have one mean free path λ, which isn't calculated. Correlations that make electrons heavier are left out.", "These are the figures of the magnetic order that is given, and can change much with that order.", "The remaining notes are on the crystal's structure and ground state.", "r²SCAN can give a metal moments that are too large, or that the real one lacks, and can choose the wrong order."], "caution": "The crystal's structure or ground state is in some doubt; see the notes after the results.", "values": {"plasma_frequency_eV": 6.01, "rms_fermi_velocity_1e5_m_per_s": 3.69, "resistivity_times_mean_free_path_1e-16_ohm_m2": 5.41, "spin_polarisation_of_current_percent": -1}, "structure": {"cell": {"a": 5.965}, "sites": [["V", "1a", 0, 0, 0], ["V", "3c", 0, 0.5, 0.5], ["V", "3d", 0.5, 0, 0], ["V", "8g", 0.2481, 0.2481, 0.2481], ["Rh", "1b", 0.5, 0.5, 0.5]], "relaxed_in": "r²SCAN", "starting_structure": "a guess, made by putting other elements into another crystal's structure, and relaxing or resizing it with learned potentials"}, "ground_state": {"method": "r²SCAN", "program": "dft", "energy_above_hull_meV_per_atom": 0, "magnetic_order": "ferromagnetic", "kind_of_order_is_decided_in_this_method": false}, "notes_on_the_results": {"notes": ["The mean plasma frequency is 4.22 eV for the majority spin and 4.28 eV for the minority spin, which add in squares. In these sums the two spins have 0.52 and 0.82 states per eV and atom, with root-mean-square velocities of 4.15 and 3.36 × 10⁵ m/s. With one relaxation time, the current's spin polarisation is 1%, in favour of the minority spin.", "The remaining notes are on the crystal's structure and ground state.", "The magnetic order is undecided, since the lowest states are too close to rank with confidence."]}, "run_times": {"this_property": ["r²SCAN single point with band energies, 5 runs (16 atoms, 1,024 k-points, spin-polarised): from 24 s (bands at 28 k-points) to 54 s (bands at 320 k-points) on 16 vCPUs (AMD EPYC), summing to 3.3 min.", "BoltzTraP2, band interpolation and Boltzmann transport, 3 runs (16 atoms): from 11 s (34 bands, 110 irreducible k-points) to 12 s (34 bands, 56 irreducible k-points) on 4 vCPUs (AMD EPYC), summing to 35 s.", "Together these used 55 vCPU-minutes."]}}